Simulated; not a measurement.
{"property": "ideal shear strength", "host": "GaP", "host_structure": "zinc-blende", "load": "shear on (1 1 1) along [-1 -1 2]", "series": ["Ideal strengths of zinc-blende GaP", "The ideal strength of zinc-blende crystals in shear on (1 1 1) along [-1 -1 2]"], "definition": "The crystal's (1 1 1) planes, whose normal is z, are sheared evenly towards [-1 -1 2], which is x, with its atoms and the other five stresses relaxed. The ideal strength is the first peak of the true stress against the engineering strain, along a path that keeps the cell's periodicity and the symmetry that the load leaves. It is an upper bound for a crystal with no defects, and real ones usually fail far below it.", "method": "r²SCAN, PBEsol and RPBE each relaxed the crystal and followed its own path, in VASP 6.6.1 (a patched build), in a cell of 2 atoms with 5,832 k-points and Gaussian smearing of 0.1 eV. All values are from plane waves to 600 eV and the PAW datasets Ga_h and P_h. Stresses were corrected for the basis's Pulay stress. An optimiser of ours relaxed whatever the load's symmetry leaves free, until what was left should change the stress by about 1% or 0.02 GPa, though a point, even the peak, can be some 6% high where the crystal is about to give way. The highest point was then nudged, within that symmetry, and relaxed again more tightly. A fall of under 2% or 0.03 GPa isn't counted as a peak. The peak is the highest calculated point, so its strain can be off by half a step, and its stress can be about 2% low. HSE06 is a single point at r²SCAN's peak, on 125 k-points. Its stress is the slope of its energy along that path, with r²SCAN's change to the finer mesh added, so it only estimates its own peak. The runs had no spin, and at the highest stress a start from parallel moments found no lower state. r²SCAN's path was tested near its highest stress, and further back if it was unstable there. The test took the phonons by finite displacements (Phonopy), at the 16 wavevectors of a supercell of 32 atoms with 64 k-points, and long waves in every direction from the elastic constants under that stress. It misses instabilities at other wavevectors, and any that has healed by that strain. Wavevectors are in the conventional cell's reciprocal vectors. Gaps are those on the k-mesh. There is no spin–orbit coupling, zero-point motion or temperature.", "known_errors": "On the cases calculated so far, the main method missed its check against published measurements, most of them taken from abstracts or at second hand: a crystal's lowest limit in shear differed from the stress at an indenter's first pop-in by 38% (1.9 GPa) at the median of 22 crystals, and was the higher in 12, and the order was right in 83% of the pairs whose measurements differ by over 30%. In a sample of cases, a finer k-mesh with less smearing moved most peaks by under 1%, but several metals' by up to 7%. Where a curve pauses, the mesh can also decide whether that pause counts as the first peak, and so change the value severalfold. Single points in a second code, our DFT code, on the same structures gave most peak stresses within 2%, and all over 1 GPa within 6%. Where PBEsol's peak was estimated in the same way as HSE06's, as a test, it missed that functional's own by 1% at the median, but by over 10% in a few cases.", "peak_stress_GPa": {"r2SCAN": 14.1, "PBEsol": 12.0, "RPBE": 11.5, "HSE06": 14.2}, "agreement": "The methods span 2.7 GPa, or 21% of their mean size.", "strain_at_the_peak_percent": {"r2SCAN": 30.2, "PBEsol": 28.0, "RPBE": 29.4}, "how_the_path_ends": {"r2SCAN, PBEsol and RPBE": "The stress passes through a smooth peak."}, "earlier_instability": "In r²SCAN no tested phonon or long wave is clearly unstable at a strain of 28.0%, where the stress is 99% of its highest.", "peak_stress_over_modulus_under_this_load_r2SCAN": 0.297, "unstrained_crystal": {"space_group": "F-43m (216)", "conventional_cell_to_which_the_indices_refer": {"r2SCAN": {"a_ang": 5.452}, "PBEsol": {"a_ang": 5.441}, "RPBE": {"a_ang": 5.555}}, "modulus_under_this_load_from_the_elastic_constants_r2SCAN_GPa": 48, "the_same_from_a_parabola_through_the_path's_first_three_points_r2SCAN_GPa": 48, "structure_r2SCAN": {"cell_ang": [[1.113, -1.928, 3.148], [1.113, 1.928, 3.148], [-2.226, 0.0, 3.148]], "atoms_ang": ["Ga 0.000 0.000 0.000", "P 0.000 0.000 2.361"]}}, "path_r2SCAN": {"columns": ["strain_percent", "stress_GPa", "energy_meV_per_atom", "volume_change_percent", "strain_along_z_percent", "the_Ga–P_bond_that_stretches_most_ang", "gap_eV"], "rows": ["0.0 | 0.0 | 0.0 | 0.0 | 0.0 | 2.361 | 1.85", "1.4 | 0.68 | 0.6 | 0.0 | 0.0 | 2.361 | 1.78", "3.5 | 1.76 | 3.8 | 0.0 | 0.0 | 2.362 | 1.66", "7.0 | 3.65 | 15.7 | 0.0 | 0.1 | 2.367 | 1.44", "10.5 | 5.64 | 36.1 | -0.1 | 0.3 | 2.375 | 1.09", "14.0 | 7.7 | 65.6 | -0.2 | 0.6 | 2.386 | 0.69", "17.5 | 9.74 | 104.1 | -0.2 | 1.0 | 2.402 | 0.27", "21.0 | 11.6 | 151.8 | -0.2 | 1.6 | 2.425 | 0.0", "24.5 | 13.0 | 206.8 | -0.1 | 2.2 | 2.457 | 0.0", "28.0 | 14.0 | 267.6 | 0.0 | 2.9 | 2.496 | 0.0", "30.2 | 14.1 | 307.2 | 0.1 | 3.3 | 2.526 | 0.0", "31.5 | 14.1 | 330.5 | 0.2 | 3.5 | 2.545 | 0.0", "33.2 | 13.8 | 361.3 | 0.3 | 3.9 | 2.576 | 0.0", "35.0 | 13.1 | 390.7 | 0.4 | 4.1 | 2.609 | 0.0"]}, "tests_of_stability_r2SCAN": {"columns": ["strain_percent", "lowest_phonon", "stiffness_of_the_softest_long_wave_GPa"], "rows": ["28.0 | 1.81 THz at q = (0.5, 0.5, 0) | 5.8"]}, "path_PBEsol_strain_percent_and_stress_GPa": "0.0 0.0; 1.4 0.63; 3.5 1.61; 7.0 3.33; 10.5 5.16; 14.0 7.04; 17.5 8.86; 21.0 10.4; 24.5 11.5; 28.0 12.0; 29.8 11.9; 31.5 11.4", "path_RPBE_strain_percent_and_stress_GPa": "0.0 0.0; 1.4 0.59; 3.5 1.52; 7.0 3.16; 10.5 4.87; 14.0 6.6; 17.5 8.29; 21.0 9.78; 24.5 10.8; 28.0 11.4; 29.4 11.5; 31.5 11.3; 35.0 10.5", "at_the_highest_stress_r2SCAN": {"space_group": "Cm (8)", "stresses_xx_yy_zz_yz_xz_xy_GPa_tension_positive": [0.0, -0.02, -0.01, 0.0, 14.1, 0.0], "bonds_in_the_cell_with_their_lengths_unstrained_and_here_ang": ["1 Ga–P: 2.36 to 2.53", "2 Ga–P: 2.36 to 2.40", "1 Ga–P: 2.36 to 2.29"], "structure": {"cell_ang": [[2.051, -1.89, 3.253], [2.051, 1.89, 3.253], [-1.249, 0.0, 3.253]], "atoms_ang": ["Ga -0.078 0.000 0.034", "P 0.791 0.000 2.406"]}}, "gaps_there_on_HSE06's_mesh_eV": {"HSE06": 0.0, "r2SCAN": 0.0}, "run_times": ["r²SCAN relaxation of the crystal, in VASP (2 atoms): 172 s on 16 vCPUs (AMD EPYC).", "r²SCAN relaxations along the path, in VASP, 3 runs (2 atoms): 1,424 to 1,950 s each on 16 vCPUs (AMD EPYC).", "r²SCAN single point at the peak, and a trial of moments, in VASP (2 atoms): 699 s on 16 vCPUs (AMD EPYC).", "HSE06 single point at the peak, in VASP (2 atoms): 129 s on 32 vCPUs (AMD EPYC).", "r²SCAN single point at the peak, in VASP (2 atoms): 17 s on 16 vCPUs (AMD EPYC).", "r²SCAN phonons and stiffness of the unstrained crystal, in VASP (32 atoms): 3,391 s on 32 vCPUs (AMD EPYC).", "r²SCAN phonons and stiffness of the strained crystal, in VASP (32 atoms): 10,507 s on 32 vCPUs (AMD EPYC).", "PBEsol relaxation of the crystal, in VASP (2 atoms): 17 s on 16 vCPUs (AMD EPYC).", "PBEsol relaxations along the path, in VASP (2 atoms): 909 s on 16 vCPUs (AMD EPYC).", "RPBE relaxation of the crystal, in VASP (2 atoms): 32 s on 16 vCPUs (AMD EPYC).", "RPBE relaxations along the path, in VASP (2 atoms): 1,219 s on 16 vCPUs (Intel Xeon)."]}